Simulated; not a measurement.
{"reaction": "Rh(MeCp)(chd) + NH2 → Rh(cyclo[C(CH2)CHCHCHCH])(chd) + NH3", "what": "Abstraction in the gas: NH2 takes H from C.", "abbreviations": {"MeCp": "methylcyclopentadienyl, C6H7", "chd": "1,3-cyclohexadiene, C6H8"}, "about": "One reaction of two uncharged molecules in the gas. The first is a precursor for atomic layer or chemical vapour deposition, a fragment of one or the product of its earlier exchanges, and the other a co-reactant, etchant, by-product or radical that it may meet. Such reactions run where doses overlap, and are only analogues of those on a surface. The reaction was listed by rule, so the same pair may react faster in another way, and its molecules may never have been made. Each is taken as a monomer, though some, such as BH3 and many of Al's, dimerise. Formulas show which atoms are joined, and no multiple bonds.", "method": {"program": "PySCF 2.15.1, in Gaussian basis sets with density fitting. Elements beyond Kr have scalar-relativistic core potentials, and lighter ones no relativity.", "search": "The learned potential OrbMol-v2 searched each molecule's shapes, conformers and spins. It sought the path from random guesses with the bonds half made, and by drawing the free molecules together, and followed each saddle down on both sides. Isomers of one complex are taken to interconvert freely.", "structures": "The lowest few forms of each molecule and the lowest path's saddles were relaxed in ωB97X-D3(BJ), in def2-TZVP with def2-SVP on C and H. So were that path's intermediates, and the reactants' complex and the deepest one where the potential binds them by over 34 kJ/mol, in one whole spin. That functional also gave the harmonic vibrations (by finite differences), the dipoles, the Mayer bond orders and the Hirshfeld charges, whose free atoms are spherical, spin-restricted Hartree–Fock ones.", "energies": "Single points on those structures in def2-TZVPD, with no counterpoise correction. ωB97M-V is the main method, and each molecule has the spin that is lowest in it. Open shells are unrestricted, and so is a singlet saddle, pair's complex or molecule with a partly filled d shell, where ωB97X-D3(BJ) finds that lower. Those states were tested for stability only in that functional, from which the others start. The d⁰ molecules of Cr, Ru and Os were tested too, unless a doubt says otherwise, but are taken as open shells only where all four functionals prefer that by 8 kJ/mol or more, since exact exchange favours it. Other singlet molecules are restricted and untested. r²SCAN has no exact exchange, and usually puts barriers too low. Spin–orbit coupling is left out, but for the levels of free O, OH and halogen atoms, which are from separate first-order PBE0 runs in our DFT code.", "thermal_terms": "Ideal gases at 1 bar, of rigid rotors with unscaled harmonic vibrations, each in one conformer. The entropy of modes under about 100 cm⁻¹ is damped by Grimme's formula. All the methods share these terms.", "rates": "Transition-state theory from the free reactants over each saddle, with Eckart's tunnelling. That is in series with their meeting, as hard spheres 5 Å across, and with the products' parting, by detailed balance with such a meeting (or for a single product, with its falling apart at kT/h). They're forward rates, in the limit of high pressure, with any complex in a steady state. An error of 10 kJ/mol changes one eightfold at 300 °C. The shared entropies' error can be tenfold too, and isn't in the spread."}, "known_errors": ["Against measurements on small molecules, ωB97M-V missed three of our five marks. Its reaction enthalpies are off by 7 kJ/mol on average (8%) in 27 cases with no transition metal, which passed, and by 20 (24%) in 14 with one, which missed. Its 16 rates of abstraction are off threefold on average, which passed. Its 12 other rates are off twentyfold, and their changes between like cases by 106%, which missed. The worst are its only two of transition metals: Ti(NMe2)4 with NH3 is ten million times too slow, for no known reason, and Fe(CO)4 with H2, which changes spin, 20,000 times too fast. Its 20 activation energies are off by 7 kJ/mol (42%), which missed. In that order CCSD(T), which lacks that Ti case, is off by 6%, 16%, elevenfold, eightfold and 21%. Four more cases have no calculated rate. Nearly all the rates are of silanes and germanes, and none is of Mo, W, Ru, Rh or Ir, nor of an exchange between centres, a silylation, an addition to an oxo or a transfer of O.", "DFT refines only the potential's lowest saddle for a stage, unless that fails. "], "molecules": {"Rh(MeCp)(chd)": {"spin": "singlet", "reacting_bonds": ["C–H 1.10 Å, order 0.96"], "charges_e": ["Rh +0.33", "C -0.11"], "dipole_D": 0.48, "symmetry_number": 1}, "NH2": {"spin": "doublet", "dipole_D": 1.95, "symmetry_number": 2}, "Rh(cyclo[C(CH2)CHCHCHCH])(chd)": {"spin": "doublet", "charges_e": ["Rh +0.33"], "dipole_D": 0.51, "symmetry_number": 1}, "NH3": {"spin": "singlet", "reacting_bonds": ["N–H 1.01 Å, order 1.00"], "charges_e": ["N -0.33"], "dipole_D": 1.7, "symmetry_number": 3}}, "reaction_enthalpy_at_298_K_kJ_mol": {"ωB97M-V": -63.1, "PW6B95-D3(BJ)": -71.2, "PBE0-D3(BJ)": -67.3, "r²SCAN-D4": -70.2, "range": "8.1 kJ/mol, 12% of their mean size", "signs": "agree"}, "of_which_zero_point_kJ_mol": 3.6, "reaction_entropy_at_298_K_J_mol_K": 0.0, "ωB97M-V_reaction_free_energy_at_1_bar_kJ_mol": {"100 °C": -63.1, "200 °C": -63.1, "300 °C": -63.2, "400 °C": -63.4}, "run_times": ["search over shapes, conformers and spins, with the learned potential OrbMol-v2, 2 runs (27 to 28 atoms): 133 to 198 s each on 16 vCPUs (AMD EPYC).", "ωB97X-D3(BJ) relaxations and vibrations, and single points in four functionals, in PySCF, 2 runs (27 to 28 atoms): 5,480 to 8,157 s each on 8 vCPUs (AMD EPYC, Intel Xeon).", "search over shapes, conformers and spins, with the learned potential OrbMol-v2, 2 runs (3 to 4 atoms): 9 to 12 s each on 4 vCPUs (AMD EPYC).", "ωB97X-D3(BJ) relaxations and vibrations, and single points in four functionals, in PySCF, 2 runs (3 to 4 atoms): 12 to 16 s each on 4 vCPUs (AMD EPYC).", "search for a reaction's path, with the learned potential OrbMol-v2, 2 runs (31 atoms): 983 to 1,461 s each on 16 vCPUs (AMD EPYC, Intel Xeon).", "ωB97X-D3(BJ) saddle search and vibrations, and single points in four functionals, in PySCF (31 atoms): 3,948 s on 16 vCPUs (AMD EPYC).", "ωB97X-D3(BJ) relaxation of a complex, its vibrations, and single points in four functionals, in PySCF (31 atoms): 5,059 s on 16 vCPUs (AMD EPYC)."]}